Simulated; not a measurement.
{"material": "P31c Si₃N₄(10-10) on Fm-3m MgSe(100)", "family": "junctions of semiconductors and insulators", "design": {"substrate": "MgSe", "film": "Si3N4 P31c", "fit": 1}, "method": "One abrupt interface between two stoichiometric slabs in vacuum, at 0 K, with the film strained to the substrate. Indices are on the axes of each space group's standard setting. Each crystal was relaxed beforehand in r²SCAN+rVV10 in VASP. The learned potential PET-MAD ranked its faces and endings, and with D3 chose the arrangement, and but for magnetic metals and some other magnets set the film's thinning and inner displacements and each slab's far face, which DFT holds as they are. r²SCAN+rVV10 in our DFT code (PAW, 480 eV, dipole correction) relaxed up to 6 Å on each side of the interface, and the same atoms of each slab alone, for up to three pairs of endings. The values are those of the pair with the highest work of separation less the cost of its two cuts, which is the potential's less what the bare slabs gain in DFT. Band edges are those of the unstrained bulk crystals in HSE06, plus any spin–orbit shift from r²SCAN in VASP, lined up by the atoms' potentials in each slab's middle, and followed to the interface along any field there.", "check_against_measurements": {"summary": "The valence offsets were compared with published measurements on 103 pairs, whatever face was measured, and the conduction offsets on 40, many of them derived from measured gaps. They were 0.91 and 0.93 eV off (root mean square). Half of the valence offsets were within 0.38 eV, but 19 missed by over 1 eV, and the worst by 3.9 eV. Sorted afterwards, those with a face that is said to be made neutral by a partly filled plane, or with a warning of a field, did no better than predicting no change, and those with a gap of over 6 eV were about 1.2 eV off. The work and the dipole are unchecked. About a fifth of the library was added after this comparison: most of its magnets, ordered alloys and semimetals, every crystal of over 24 atoms, and those with Pr, Nd or a noble gas.", "properties": {"valence offset": {"bar": "missed, with a mean error in a change of 0.92 eV, against a bar of 0.35 and 1.76 for predicting no change", "least_change_taken_as_resolved": "0.95 eV"}, "conduction offset": {"bar": "missed, with a mean error in a change of 0.70 eV, against a bar of 0.35 and 1.42 for predicting no change", "least_change_taken_as_resolved": "0.95 eV"}}}, "known_limit": "Our DFT code often warns that a k-mesh, which is shifted off Γ, lacks the crystal's symmetry. For 107 bulk crystals with that warning, the HSE06 gaps were within 0.1 eV of VASP's. Its effect on the slabs is untested.", "warnings": ["Only those faces of Si₃N₄ that have small cells were tried, so it may have one of lower energy.", "Nothing tests how far the two crystals would react in time, or whether this interface could be grown. Other faces, endings or oxygen contents can give very different values."], "caution": "Some of these results are doubtful; see the notes after them.", "substrate": {"formula": "MgSe", "space_group": "Fm-3m", "lattice_lengths_A": [5.451, 5.451, 5.451], "face": "(100)", "cells_in_the_ending": 1, "outer_planes_before_relaxing": "MgSe, MgSe at 2.7 Å", "on_the_relaxed_bare_face": "each element's outermost atom lies at a depth of 0.0 Å for Se and 0.2 Å for Mg", "hse06_gap_eV": 2.54, "r2scan_rvv10_gap_without_spin_orbit_coupling_eV": 2.47, "spin_orbit_coupling_included": true, "bare_ionisation_energy_eV": 5.51, "bare_electron_affinity_eV": 2.97}, "film": {"formula": "Si3N4", "space_group": "P31c", "lattice_lengths_A": [7.744, 7.744, 5.614], "face": "(10-10)", "cells_in_the_ending": 1, "outer_planes_before_relaxing": "Si, SiN at 0.7 Å, N₄ at 1.2 Å, Si at 1.7 Å (the cut goes through a plane of Si₂, and leaves it partly filled, with Si)", "on_the_relaxed_bare_face": "each element's outermost atom lies at a depth of 0.0 Å for Si and 0.1 Å for N", "note": "The lattice lengths are the unstrained crystal's, and the bare levels the strained film's.", "hse06_gap_eV": 6.14, "r2scan_rvv10_gap_without_spin_orbit_coupling_eV": 5.31, "spin_orbit_coupling_included": false, "bare_ionisation_energy_eV": 6.77, "bare_electron_affinity_eV": 0.63}, "fit": "2 cells of Si₃N₄(10-10) on 6 of MgSe(100), with [1-210] along [011], in 89.1 Å² and 252 atoms; the film is strained by +3.0% and −0.5% in the plane and −0.7% along its normal", "values": {"valence_offset_eV": -1.76, "conduction_offset_eV": 1.84, "work_of_separation_J_per_m2": 1.32, "shortest_distance_across_A": 2.0, "interface_dipole_eV": -0.5, "alignment": "straddling (type I), with the lower conduction edge in MgSe and the higher valence edge in MgSe"}, "standard_errors": {}, "definitions": {"valence_offset_eV": "The film's valence edge less the substrate's.", "conduction_offset_eV": "The film's conduction edge less the substrate's.", "work_of_separation_J_per_m2": "The energy to part the interface into two relaxed slabs, with the film still strained.", "shortest_distance_across_A": "The shortest distance between an atom of the substrate and one of the film.", "interface_dipole_eV": "How far joining raises the film's levels against the substrate's, from where a common vacuum level puts them."}, "search": ["the learned potential PET-MAD, with D3's dispersion, relaxed 32 placings of 2 pairs of endings, and has a work of separation of 1.39 J/m² for this one", "MgSe ends, before relaxing and in one cell of its face, in MgSe, MgSe at 2.7 Å", "Si₃N₄ ends, before relaxing and in one cell of its face, in Si, SiN at 0.7 Å, N₄ at 1.2 Å, Si at 1.7 Å (the cut goes through a plane of Si₂, and leaves it partly filled, with Si)"], "other_endings": ["in the same DFT with Si₃N₄ ending in N₂, Si₂N at 0.5 Å, Si at 1.1 Å, Si at 1.7 Å (the cut goes through a plane of N₄, and leaves it partly filled, with N₂), which ranks 0.75 J/m² behind: valence offset −1.54 eV, conduction offset +2.06 eV, dipole +1.82 eV and work of separation 1.06 J/m², with a bare ionisation energy of 8.87 eV for Si₃N₄ and N–Mg nearest across (its joined cell's furthest atom, of Se, moved 2.48 Å; less sure, for states deep in a bare slab's gap, a rearranged joined cell, a rearranged bare slab and the start of a reaction or of mixing)"], "bonding": "shortest distance across 2.00 Å (N–Mg, the film's atom first); contacts within 1.17 times their covalent radii and 0.7 Å of both atoms' shortest: N–Mg 4.5 per nm² at 2.00–2.40 Å, Si–Se 2.2 per nm² at 2.25–2.28 Å", "structure": {"cell_A": [[7.709, 0.0, 0.0], [0.0, 11.563, 0.0], [0.0, 0.0, 51.2]], "symbols": "Mg Se Mg Se Mg Se Mg Se Mg Se Mg Se Mg Se Mg Se Mg Se Mg Se Mg Se Mg Se Mg Se Mg Se Mg Se Mg Se Mg Se Mg Se Mg Se Mg Se Mg Se Mg Se Mg Se Mg Se Mg Se Mg Se Mg Se Mg Se Mg Se Mg Se Mg Se Mg Se Mg Se Mg Se Mg Se Mg Se Mg Se Mg Se Mg Se Mg Se Mg Se Mg Se Si Si N N N N N Si Si Si Si N N N N N N Si Si Si Si N N N N N Si Si Si Si N N N N N Si Si Si Si N N N N N N Si Si Si Si N N N N N Si Si Si Si N N N N N Si Si Si Si N N N N N N Si Si Si Si N N N N N Si Si Si Si N N N N N Si Si Si Si N N N N N N Si Si Si Si N N N N N Si Si Si Si N N N N N Si Si Si Si N N N N N N Si Si Si Si N N N N N Si Si Si Si N N N N N Si Si Si Si N N N N N N Si Si Si Si N N N N N Si Si", "substrate_atoms": 84, "positions_from_the_learned_potential_A": [[0.01, 3.85, 6.84], [1.93, 1.92, 6.62], [1.93, 1.93, 9.36], [7.71, 3.85, 9.47], [0.0, 3.85, 12.16], [1.93, 1.93, 12.16], [1.93, 1.93, 14.88], [0.0, 3.85, 14.88], [0.0, 3.85, 17.61], [1.93, 1.93, 17.61], [1.81, 1.96, 20.22], [0.02, 3.85, 20.27], [6.39, 11.46, 24.83], [1.83, 2.01, 23.46], [0.01, 7.71, 6.84], [1.93, 5.77, 6.62], [1.93, 5.78, 9.36], [7.71, 7.71, 9.47], [0.0, 7.71, 12.16], [1.93, 5.78, 12.16], [1.93, 5.78, 14.88], [0.0, 7.71, 14.88], [0.0, 7.71, 17.61], [1.93, 5.78, 17.61], [1.92, 5.76, 20.43], [0.01, 7.75, 20.3], [6.3, 4.16, 25.04], [1.99, 5.8, 23.06], [0.01, 11.56, 6.84], [1.93, 9.63, 6.62], [1.93, 9.64, 9.36], [7.71, 11.56, 9.47], [0.0, 11.56, 12.16], [1.93, 9.64, 12.16], [1.93, 9.64, 14.88], [0.0, 11.56, 14.88], [0.0, 11.56, 17.61], [1.93, 9.64, 17.61], [1.9, 9.65, 20.21], [0.02, 0.0, 20.37], [7.67, 7.53, 22.88], [1.92, 9.28, 23.4], [3.86, 3.85, 6.84], [5.79, 1.92, 6.62], [5.78, 1.93, 9.36], [3.85, 3.85, 9.47], [3.85, 3.85, 12.16], [5.78, 1.93, 12.16], [5.78, 1.93, 14.88], [3.85, 3.85, 14.88], [3.85, 3.85, 17.61], [5.78, 1.93, 17.61], [5.93, 1.96, 20.57], [3.87, 3.77, 20.3], [3.8, 0.08, 23.03], [5.62, 2.02, 23.43], [3.86, 7.71, 6.84], [5.79, 5.77, 6.62], [5.78, 5.78, 9.36], [3.85, 7.71, 9.47], [3.85, 7.71, 12.16], [5.78, 5.78, 12.16], [5.78, 5.78, 14.88], [3.85, 7.71, 14.88], [3.85, 7.71, 17.61], [5.78, 5.78, 17.61], [5.83, 5.71, 20.34], [3.87, 7.76, 20.28], [3.71, 3.9, 22.85], [5.79, 5.75, 23.01], [3.86, 11.56, 6.84], [5.79, 9.63, 6.62], [5.78, 9.64, 9.36], [3.85, 11.56, 9.47], [3.85, 11.56, 12.16], [5.78, 9.64, 12.16], [5.78, 9.64, 14.88], [3.85, 11.56, 14.88], [3.85, 11.56, 17.61], [5.78, 9.64, 17.61], [5.81, 9.71, 20.46], [3.76, 0.05, 20.45], [3.91, 7.56, 22.9], [5.69, 9.61, 23.15], [1.97, 11.56, 44.58], [3.49, 8.54, 44.01], [2.24, 7.43, 44.47], [2.81, 10.21, 44.15], [4.99, 8.12, 44.36], [0.35, 5.88, 44.12], [7.49, 8.83, 43.76], [0.73, 7.51, 43.53], [7.6, 10.37, 43.04], [2.78, 10.32, 42.32], [5.88, 8.56, 43.03], [6.03, 10.28, 42.36], [3.47, 8.78, 42.19], [1.18, 7.41, 41.87], [1.15, 10.39, 41.85], [3.6, 5.96, 41.88], [6.13, 7.31, 41.74], [5.29, 11.56, 41.44], [2.8, 7.43, 41.35], [7.58, 7.45, 40.78], [0.83, 10.36, 40.19], [7.67, 6.02, 39.78], [7.66, 8.89, 39.81], [5.04, 11.27, 39.71], [2.87, 7.37, 39.63], [2.34, 10.26, 39.32], [3.46, 0.02, 39.07], [6.39, 0.02, 38.67], [2.54, 8.7, 38.53], [7.32, 8.7, 38.13], [6.2, 7.37, 37.87], [6.73, 10.26, 37.57], [1.19, 8.38, 37.49], [3.83, 6.02, 37.38], [3.81, 8.91, 37.36], [4.71, 7.48, 36.96], [3.73, 10.37, 36.4], [6.67, 10.37, 35.83], [1.41, 8.7, 35.8], [2.2, 10.26, 35.57], [7.47, 8.91, 35.29], [5.04, 7.48, 35.27], [5.04, 10.37, 35.27], [7.47, 6.02, 35.25], [2.2, 7.37, 34.96], [1.41, 0.03, 34.73], [6.67, 7.48, 34.7], [3.74, 7.47, 34.14], [4.71, 10.36, 33.57], [3.81, 6.01, 33.17], [3.84, 8.9, 33.16], [1.19, 11.27, 33.05], [6.73, 7.37, 32.97], [6.2, 10.26, 32.66], [7.32, 0.02, 32.41], [2.54, 0.02, 32.01], [6.39, 8.7, 31.87], [3.46, 8.7, 31.47], [2.34, 7.37, 31.21], [2.91, 10.28, 30.9], [5.05, 8.39, 30.79], [7.67, 6.01, 30.72], [7.67, 8.9, 30.74], [0.85, 7.47, 30.31], [7.58, 10.34, 29.78], [2.83, 10.35, 29.18], [5.28, 8.66, 29.08], [6.12, 10.21, 28.8], [3.61, 8.88, 28.63], [1.16, 7.48, 28.63], [1.18, 10.33, 28.7], [3.51, 5.92, 28.27], [6.04, 7.4, 28.13], [5.75, 11.52, 27.65], [2.78, 7.49, 28.07], [7.63, 7.45, 27.41], [0.76, 10.33, 27.04], [7.45, 5.85, 26.75], [0.34, 8.76, 26.35], [4.95, 11.22, 26.19], [2.79, 7.33, 26.3], [2.26, 10.3, 26.21], [3.38, 11.51, 26.56], [1.95, 8.7, 25.6], [1.97, 5.78, 44.58], [3.49, 2.76, 44.01], [2.24, 1.65, 44.47], [2.81, 4.42, 44.15], [4.99, 2.34, 44.36], [0.35, 0.09, 44.12], [7.49, 3.05, 43.76], [0.73, 1.73, 43.53], [7.6, 4.59, 43.04], [2.78, 4.54, 42.32], [5.88, 2.78, 43.03], [6.03, 4.5, 42.36], [3.47, 3.0, 42.19], [1.18, 1.63, 41.87], [1.15, 4.6, 41.85], [3.6, 0.18, 41.88], [6.13, 1.53, 41.74], [5.29, 5.78, 41.44], [2.8, 1.65, 41.35], [7.58, 1.67, 40.78], [0.83, 4.58, 40.19], [7.67, 0.23, 39.78], [7.66, 3.11, 39.81], [5.04, 5.48, 39.71], [2.87, 1.59, 39.63], [2.34, 4.48, 39.32], [3.46, 5.81, 39.07], [6.39, 5.81, 38.67], [2.54, 2.91, 38.53], [7.32, 2.91, 38.13], [6.2, 1.59, 37.87], [6.73, 4.48, 37.57], [1.19, 2.6, 37.49], [3.83, 0.23, 37.38], [3.81, 3.12, 37.36], [4.71, 1.69, 36.96], [3.73, 4.59, 36.4], [6.67, 4.59, 35.83], [1.41, 2.92, 35.8], [2.2, 4.48, 35.57], [7.47, 3.13, 35.29], [5.04, 1.7, 35.27], [5.04, 4.59, 35.27], [7.47, 0.23, 35.25], [2.2, 1.59, 34.96], [1.41, 5.81, 34.73], [6.67, 1.7, 34.7], [3.74, 1.69, 34.14], [4.71, 4.58, 33.57], [3.81, 0.23, 33.17], [3.84, 3.12, 33.16], [1.19, 5.48, 33.05], [6.73, 1.59, 32.97], [6.2, 4.48, 32.66], [7.32, 5.81, 32.41], [2.54, 5.81, 32.01], [6.39, 2.91, 31.87], [3.46, 2.91, 31.47], [2.34, 1.59, 31.21], [2.92, 4.51, 30.9], [5.05, 2.6, 30.81], [7.66, 0.23, 30.72], [7.68, 3.13, 30.75], [0.83, 1.69, 30.34], [7.6, 4.56, 29.77], [2.85, 4.58, 29.17], [5.29, 2.91, 29.11], [6.14, 4.43, 28.83], [3.63, 3.11, 28.67], [1.14, 1.71, 28.66], [1.2, 4.52, 28.68], [3.55, 0.15, 28.38], [6.05, 1.63, 28.19], [5.81, 5.69, 27.6], [2.77, 1.72, 28.18], [7.62, 1.69, 27.45], [0.8, 4.56, 27.03], [7.44, 0.11, 26.72], [0.22, 3.01, 26.33], [4.97, 5.15, 26.22], [2.71, 1.57, 26.45], [2.23, 4.44, 26.07], [3.41, 5.64, 26.44], [1.89, 2.78, 25.57]], "relaxed_positions_A": [[0.01, 3.85, 6.84], [1.93, 1.92, 6.62], [1.93, 1.93, 9.36], [7.71, 3.85, 9.47], [0.0, 3.85, 12.16], [1.93, 1.93, 12.16], [1.93, 1.93, 14.88], [0.0, 3.85, 14.88], [0.0, 3.85, 17.61], [1.93, 1.93, 17.61], [1.81, 1.95, 20.2], [0.02, 3.85, 20.28], [6.39, 11.45, 24.84], [1.83, 2.01, 23.48], [0.01, 7.71, 6.84], [1.93, 5.77, 6.62], [1.93, 5.78, 9.36], [7.71, 7.71, 9.47], [0.0, 7.71, 12.16], [1.93, 5.78, 12.16], [1.93, 5.78, 14.88], [0.0, 7.71, 14.88], [0.0, 7.71, 17.61], [1.93, 5.78, 17.61], [1.91, 5.75, 20.44], [0.01, 7.74, 20.31], [6.28, 4.15, 25.04], [1.98, 5.8, 23.1], [0.01, 11.56, 6.84], [1.93, 9.63, 6.62], [1.93, 9.64, 9.36], [7.71, 11.56, 9.47], [0.0, 11.56, 12.16], [1.93, 9.64, 12.16], [1.93, 9.64, 14.88], [0.0, 11.56, 14.88], [0.0, 11.56, 17.61], [1.93, 9.64, 17.61], [1.9, 9.64, 20.21], [0.03, -0.0, 20.38], [7.66, 7.54, 22.89], [1.94, 9.3, 23.4], [3.86, 3.85, 6.84], [5.79, 1.92, 6.62], [5.78, 1.93, 9.36], [3.85, 3.85, 9.47], [3.85, 3.85, 12.16], [5.78, 1.93, 12.16], [5.78, 1.93, 14.88], [3.85, 3.85, 14.88], [3.85, 3.85, 17.61], [5.78, 1.93, 17.61], [5.92, 1.95, 20.56], [3.86, 3.77, 20.31], [3.79, 0.05, 23.05], [5.62, 2.01, 23.45], [3.86, 7.71, 6.84], [5.79, 5.77, 6.62], [5.78, 5.78, 9.36], [3.85, 7.71, 9.47], [3.85, 7.71, 12.16], [5.78, 5.78, 12.16], [5.78, 5.78, 14.88], [3.85, 7.71, 14.88], [3.85, 7.71, 17.61], [5.78, 5.78, 17.61], [5.83, 5.7, 20.34], [3.87, 7.75, 20.3], [3.71, 3.9, 22.86], [5.79, 5.74, 23.02], [3.86, 11.56, 6.84], [5.79, 9.63, 6.62], [5.78, 9.64, 9.36], [3.85, 11.56, 9.47], [3.85, 11.56, 12.16], [5.78, 9.64, 12.16], [5.78, 9.64, 14.88], [3.85, 11.56, 14.88], [3.85, 11.56, 17.61], [5.78, 9.64, 17.61], [5.81, 9.7, 20.46], [3.76, 0.04, 20.47], [3.92, 7.55, 22.91], [5.71, 9.58, 23.17], [1.97, 11.56, 44.61], [3.49, 8.55, 44.04], [2.24, 7.44, 44.5], [2.8, 10.21, 44.18], [4.99, 8.12, 44.39], [0.34, 5.88, 44.15], [7.48, 8.84, 43.79], [0.73, 7.52, 43.56], [7.6, 10.37, 43.07], [2.77, 10.33, 42.35], [5.87, 8.57, 43.06], [6.02, 10.29, 42.39], [3.46, 8.78, 42.22], [1.17, 7.41, 41.9], [1.15, 10.39, 41.88], [3.6, 5.97, 41.91], [6.13, 7.31, 41.77], [5.28, 11.56, 41.47], [2.8, 7.44, 41.38], [7.57, 7.45, 40.81], [0.82, 10.37, 40.22], [7.67, 6.02, 39.82], [7.66, 8.9, 39.84], [5.04, 11.27, 39.74], [2.87, 7.38, 39.66], [2.34, 10.27, 39.35], [3.46, 0.03, 39.1], [6.39, 0.03, 38.7], [2.53, 8.7, 38.56], [7.31, 8.7, 38.16], [6.19, 7.38, 37.9], [6.72, 10.27, 37.6], [1.18, 8.38, 37.52], [3.83, 6.02, 37.41], [3.81, 8.91, 37.39], [4.71, 7.48, 36.99], [3.73, 10.37, 36.43], [6.66, 10.38, 35.86], [1.41, 8.7, 35.83], [2.19, 10.27, 35.6], [7.46, 8.91, 35.32], [5.04, 7.48, 35.3], [5.03, 10.38, 35.3], [7.46, 6.02, 35.28], [2.19, 7.38, 34.99], [1.41, 0.03, 34.77], [6.66, 7.49, 34.73], [3.73, 7.48, 34.17], [4.71, 10.37, 33.6], [3.81, 6.02, 33.2], [3.83, 8.91, 33.19], [1.18, 11.27, 33.08], [6.72, 7.38, 33.0], [6.19, 10.27, 32.69], [7.31, 0.03, 32.44], [2.53, 0.03, 32.04], [6.38, 8.7, 31.9], [3.46, 8.7, 31.5], [2.34, 7.38, 31.24], [2.9, 10.29, 30.93], [5.05, 8.4, 30.82], [7.67, 6.01, 30.75], [7.67, 8.9, 30.76], [0.84, 7.47, 30.34], [7.58, 10.35, 29.8], [2.82, 10.35, 29.2], [5.28, 8.67, 29.1], [6.12, 10.21, 28.82], [3.61, 8.88, 28.66], [1.16, 7.48, 28.66], [1.17, 10.34, 28.72], [3.51, 5.92, 28.29], [6.04, 7.4, 28.17], [5.76, 11.52, 27.67], [2.77, 7.49, 28.09], [7.63, 7.46, 27.43], [0.76, 10.34, 27.06], [7.45, 5.86, 26.78], [0.35, 8.76, 26.38], [4.95, 11.21, 26.21], [2.78, 7.34, 26.32], [2.26, 10.32, 26.22], [3.38, 11.52, 26.58], [1.96, 8.71, 25.61], [1.97, 5.78, 44.61], [3.49, 2.77, 44.04], [2.24, 1.66, 44.5], [2.8, 4.43, 44.18], [4.99, 2.34, 44.39], [0.34, 0.1, 44.15], [7.48, 3.06, 43.79], [0.73, 1.74, 43.56], [7.6, 4.59, 43.07], [2.77, 4.54, 42.35], [5.87, 2.79, 43.06], [6.02, 4.51, 42.39], [3.46, 3.0, 42.22], [1.17, 1.63, 41.9], [1.15, 4.61, 41.88], [3.6, 0.19, 41.91], [6.13, 1.53, 41.77], [5.28, 5.78, 41.47], [2.8, 1.66, 41.38], [7.57, 1.67, 40.81], [0.82, 4.58, 40.22], [7.67, 0.24, 39.82], [7.66, 3.12, 39.84], [5.04, 5.49, 39.74], [2.87, 1.6, 39.66], [2.34, 4.49, 39.35], [3.46, 5.81, 39.1], [6.39, 5.81, 38.7], [2.53, 2.92, 38.56], [7.31, 2.92, 38.16], [6.19, 1.59, 37.9], [6.72, 4.49, 37.6], [1.18, 2.6, 37.52], [3.83, 0.24, 37.41], [3.81, 3.13, 37.39], [4.71, 1.7, 36.99], [3.73, 4.59, 36.43], [6.66, 4.6, 35.86], [1.41, 2.92, 35.83], [2.19, 4.49, 35.6], [7.46, 3.13, 35.32], [5.04, 1.7, 35.3], [5.03, 4.6, 35.3], [7.46, 0.24, 35.28], [2.19, 1.6, 34.99], [1.41, 5.81, 34.77], [6.66, 1.71, 34.73], [3.73, 1.7, 34.17], [4.71, 4.59, 33.6], [3.81, 0.24, 33.2], [3.83, 3.13, 33.19], [1.18, 5.49, 33.08], [6.72, 1.6, 33.0], [6.19, 4.49, 32.69], [7.31, 5.81, 32.44], [2.53, 5.81, 32.04], [6.38, 2.92, 31.9], [3.46, 2.92, 31.5], [2.34, 1.59, 31.24], [2.91, 4.52, 30.93], [5.05, 2.61, 30.84], [7.65, 0.23, 30.75], [7.67, 3.13, 30.78], [0.82, 1.69, 30.36], [7.6, 4.57, 29.79], [2.84, 4.59, 29.19], [5.29, 2.91, 29.14], [6.13, 4.43, 28.85], [3.62, 3.11, 28.7], [1.14, 1.72, 28.69], [1.2, 4.52, 28.7], [3.54, 0.16, 28.4], [6.06, 1.64, 28.23], [5.82, 5.69, 27.62], [2.77, 1.73, 28.2], [7.62, 1.7, 27.47], [0.79, 4.56, 27.04], [7.44, 0.12, 26.74], [0.22, 3.01, 26.35], [4.97, 5.15, 26.24], [2.71, 1.58, 26.48], [2.24, 4.44, 26.1], [3.41, 5.65, 26.46], [1.89, 2.79, 25.58]], "largest_force_eV_per_A": 0.075}, "notes_on_the_results": {"warnings": ["Alone, the slab of Si₃N₄ has states deep in its gap, as a face that isn't fully reconstructed does. Its bare levels, the dipole and the work may therefore be far from a real surface's, and so may the line-up where the crystals hardly bond.", "The joined cell has rearranged, moving an atom of Mg in MgSe by 2.5 Å, and another search could end elsewhere.", "The crystals have begun to react or mix, and the values include that. These atoms have lost at least half of their shortest bonds to their own crystal, and are bonded to the other: 2 Mg of MgSe (from Se to N)."]}, "run_times": ["structure search with the learned potential PET-MAD and D3 (252 atoms): 1,138 s on 16 vCPUs (AMD EPYC).", "r²SCAN+rVV10 potentials and edges of a bulk crystal in our DFT code, 2 runs (2 to 28 atoms): 5 to 8 s each on 16 vCPUs (AMD EPYC).", "HSE06 band edges of a bulk crystal in our DFT code, 2 runs (2 to 28 atoms): 6 to 12 s each on 16 vCPUs (AMD EPYC).", "r²SCAN+rVV10 relaxation of a slab in our DFT code, 5 runs (84 to 252 atoms): 105 to 1,232 s each on 16 vCPUs (Intel Xeon).", "r²SCAN+rVV10 single point of a slab in our DFT code, 5 runs (84 to 252 atoms): 49 to 601 s each on 16 vCPUs (AMD EPYC)."]}